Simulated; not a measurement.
{"series": "Guests on sites of Al at the I1 stacking fault on (0 0 0 1) in wurtzite AlN", "what_changes": "the guest", "about": "These values are gathered from the members' own records, and the series may have further members that aren't given here. A pair of members is compared in the methods that have both. The methods disagree on it if two put it in opposite orders, each by more than any stated margin, and it's otherwise too close to tell if one is within that margin. Signs are counted likewise. A percentage is null where the mean size is within the margin. Agreement between methods doesn't show that they're right.", "quantities": [{"quantity": "the segregation energy on the site nearest the fault's middle, in eV", "methods_and_checks": [{"for": ["Be on a site of Al, at a charge of −1", "Mg on a site of Al, at a charge of −1", "Ca on a site of Al, at a charge of −1", "Mn on a site of Al, at a charge of −1", "Zn on a site of Al, at a charge of −1", "Cd on a site of Al, at a charge of −1"], "about": "Each energy is against a site far from the fault, and is negative where the fault binds the guest. The fault is polar: in r²SCAN an electron's potential energy steps by −0.291 eV across it, as the height rises towards the cation face. So a negative guest lies 0.291 eV higher anywhere below the fault, until free carriers screen the step. Its energies are shifted to count from the crystal on the other side, with the repeated cell's own field taken out. Every method takes r²SCAN's step, so they agree more than they otherwise would. r²SCAN relaxed a member in our DFT code, with plane waves and PAW, and any other functional is a single point on that structure, scaled to its own volume but for HSE06 and TASK. No segregation energy has been checked against a measurement."}, {"for": ["B on a site of Al, neutral", "Sc on a site of Al, neutral", "Fe on a site of Al, neutral", "Ga on a site of Al, neutral", "As on a site of Al, neutral", "Y on a site of Al, neutral", "In on a site of Al, neutral", "Sb on a site of Al, neutral", "Tl on a site of Al, neutral"], "about": "Each energy is against a site far from the fault, and is negative where the fault binds the guest. r²SCAN relaxed a member in our DFT code, with plane waves and PAW, and any other functional is a single point on that structure, scaled to its own volume but for HSE06 and TASK. No segregation energy has been checked against a measurement."}, {"for": ["C on a site of Al, at a charge of +1", "Si on a site of Al, at a charge of +1", "Ti on a site of Al, at a charge of +1", "Ge on a site of Al, at a charge of +1", "Zr on a site of Al, at a charge of +1", "Sn on a site of Al, at a charge of +1"], "about": "Each energy is against a site far from the fault, and is negative where the fault binds the guest. The fault is polar: in r²SCAN an electron's potential energy steps by −0.291 eV across it, as the height rises towards the cation face. So a positive guest lies 0.291 eV higher anywhere above the fault, until free carriers screen the step. Its energies are shifted to count from the crystal on the other side, with the repeated cell's own field taken out. Every method takes r²SCAN's step, so they agree more than they otherwise would. r²SCAN relaxed a member in our DFT code, with plane waves and PAW, and any other functional is a single point on that structure, scaled to its own volume but for HSE06 and TASK. No segregation energy has been checked against a measurement."}], "members": [{"member": "Be on a site of Al, at a charge of −1", "r2SCAN": 0.271, "HSE06": 0.273, "PBEsol": 0.271}, {"member": "B on a site of Al, neutral", "r2SCAN": 0.068, "HSE06": 0.071, "PBEsol": 0.067}, {"member": "C on a site of Al, at a charge of +1", "r2SCAN": 0.135, "HSE06": 0.14, "PBEsol": 0.135}, {"member": "Mg on a site of Al, at a charge of −1", "r2SCAN": 0.205, "HSE06": 0.204, "PBEsol": 0.206}, {"member": "Si on a site of Al, at a charge of +1", "r2SCAN": 0.066, "HSE06": 0.066, "PBEsol": 0.066}, {"member": "Ca on a site of Al, at a charge of −1", "r2SCAN": 0.137, "HSE06": 0.136, "PBEsol": 0.145}, {"member": "Sc on a site of Al, neutral", "r2SCAN": -0.039, "HSE06": -0.036, "PBEsol": -0.032}, {"member": "Ti on a site of Al, at a charge of +1", "r2SCAN": 0.052, "HSE06": 0.057, "PBEsol": 0.058}, {"member": "Mn on a site of Al, at a charge of −1", "r2SCAN": 0.108, "HSE06": 0.125, "PBEsol": 0.09}, {"member": "Fe on a site of Al, neutral", "r2SCAN": -0.043, "HSE06": -0.035, "PBEsol": -0.048}, {"member": "Zn on a site of Al, at a charge of −1", "r2SCAN": 0.173, "HSE06": 0.176, "PBEsol": 0.175}, {"member": "Ga on a site of Al, neutral", "r2SCAN": -0.024, "HSE06": -0.023, "PBEsol": -0.021, "r2SCAN in VASP": -0.024}, {"member": "Ge on a site of Al, at a charge of +1", "r2SCAN": 0.046, "HSE06": 0.046, "PBEsol": 0.05}, {"member": "As on a site of Al, neutral", "note": "The lowest form found isn't the same at every site, so a lower one may have been missed at some. The guest or a neighbour lies off its site at the reference, and some sites have another form or direction, which feels its images differently. In five such cases, our DFT code's r²SCAN energies in a cell with twice the sites differed by 0.01 to 0.04 eV (2 to 28%) at the main site, and by up to 0.09 eV at others.", "r2SCAN": -0.262, "HSE06": -0.276, "PBEsol": -0.238}, {"member": "Y on a site of Al, neutral", "r2SCAN": -0.089, "HSE06": -0.087, "PBEsol": -0.081}, {"member": "Zr on a site of Al, at a charge of +1", "r2SCAN": 0.015, "HSE06": 0.02, "PBEsol": 0.023}, {"member": "Cd on a site of Al, at a charge of −1", "r2SCAN": 0.097, "HSE06": 0.098, "PBEsol": 0.1, "r2SCAN in VASP": 0.101}, {"member": "In on a site of Al, neutral", "r2SCAN": -0.084, "HSE06": -0.085, "PBEsol": -0.079}, {"member": "Sn on a site of Al, at a charge of +1", "r2SCAN": 0.0, "HSE06": -0.001, "PBEsol": 0.006}, {"member": "Sb on a site of Al, neutral", "note": "The lowest form found isn't the same at every site, so a lower one may have been missed at some. The guest or a neighbour lies off its site at the reference, and some sites have another form or direction, which feels its images differently. In five such cases, our DFT code's r²SCAN energies in a cell with twice the sites differed by 0.01 to 0.04 eV (2 to 28%) at the main site, and by up to 0.09 eV at others.", "r2SCAN": -0.291, "HSE06": -0.307, "PBEsol": -0.268}, {"member": "Tl on a site of Al, neutral", "r2SCAN": -0.129, "HSE06": -0.129, "PBEsol": -0.121}], "agreement": {"margin": 0.01, "all methods": {"on_each_member's_sign": {"agree": 20, "disagree": 0, "too_close_to_tell": 1}, "on_each_pair's_order": {"agree": 202, "disagree": 0, "too_close_to_tell": 8}}, "HSE06 against r2SCAN": {"on_each_member's_sign": {"agree": 20, "disagree": 0, "too_close_to_tell": 1}, "on_each_pair's_order": {"agree": 204, "disagree": 0, "too_close_to_tell": 6}, "mean_difference": 0.001, "mean_absolute_difference_as_percent_of_the_mean_size": 3.8, "mean_absolute_difference_in_changes_between_members_as_percent_of_their_mean_size": 4.1}, "PBEsol against r2SCAN": {"on_each_member's_sign": {"agree": 20, "disagree": 0, "too_close_to_tell": 1}, "on_each_pair's_order": {"agree": 202, "disagree": 0, "too_close_to_tell": 8}, "mean_difference": 0.00438, "mean_absolute_difference_as_percent_of_the_mean_size": 6.0, "mean_absolute_difference_in_changes_between_members_as_percent_of_their_mean_size": 5.5}, "r2SCAN in VASP against r2SCAN": {"on_each_member's_sign": {"agree": 2, "disagree": 0}, "on_each_pair's_order": {"agree": 1, "disagree": 0}, "mean_difference": 0.002, "mean_absolute_difference_as_percent_of_the_mean_size": 3.3, "mean_absolute_difference_in_changes_between_members_as_percent_of_their_mean_size": 3.3}}}, {"quantity": "the segregation energy on the next site, 1.6 Å from the fault's middle, in eV", "methods_and_checks": [{"for": ["Be on a site of Al, at a charge of −1", "Mg on a site of Al, at a charge of −1", "Ca on a site of Al, at a charge of −1", "Mn on a site of Al, at a charge of −1", "Zn on a site of Al, at a charge of −1", "Cd on a site of Al, at a charge of −1"], "about": "Each energy is against a site far from the fault, and is negative where the fault binds the guest. The fault is polar: in r²SCAN an electron's potential energy steps by −0.291 eV across it, as the height rises towards the cation face. So a negative guest lies 0.291 eV higher anywhere below the fault, until free carriers screen the step. Its energies are shifted to count from the crystal on the other side, with the repeated cell's own field taken out. Every method takes r²SCAN's step, so they agree more than they otherwise would. r²SCAN relaxed a member in our DFT code, with plane waves and PAW, and any other functional is a single point on that structure, scaled to its own volume but for HSE06 and TASK. No segregation energy has been checked against a measurement."}, {"for": ["B on a site of Al, neutral", "Sc on a site of Al, neutral", "Fe on a site of Al, neutral", "Ga on a site of Al, neutral", "As on a site of Al, neutral", "Y on a site of Al, neutral", "In on a site of Al, neutral", "Sb on a site of Al, neutral", "Tl on a site of Al, neutral"], "about": "Each energy is against a site far from the fault, and is negative where the fault binds the guest. r²SCAN relaxed a member in our DFT code, with plane waves and PAW, and any other functional is a single point on that structure, scaled to its own volume but for HSE06 and TASK. No segregation energy has been checked against a measurement."}, {"for": ["C on a site of Al, at a charge of +1", "Si on a site of Al, at a charge of +1", "Ti on a site of Al, at a charge of +1", "Ge on a site of Al, at a charge of +1", "Zr on a site of Al, at a charge of +1", "Sn on a site of Al, at a charge of +1"], "about": "Each energy is against a site far from the fault, and is negative where the fault binds the guest. The fault is polar: in r²SCAN an electron's potential energy steps by −0.291 eV across it, as the height rises towards the cation face. So a positive guest lies 0.291 eV higher anywhere above the fault, until free carriers screen the step. Its energies are shifted to count from the crystal on the other side, with the repeated cell's own field taken out. Every method takes r²SCAN's step, so they agree more than they otherwise would. r²SCAN relaxed a member in our DFT code, with plane waves and PAW, and any other functional is a single point on that structure, scaled to its own volume but for HSE06 and TASK. No segregation energy has been checked against a measurement."}], "members": [{"member": "Be on a site of Al, at a charge of −1", "r2SCAN": 0.047, "HSE06": 0.048, "PBEsol": 0.051}, {"member": "B on a site of Al, neutral", "r2SCAN": 0.014, "HSE06": 0.017, "PBEsol": 0.02}, {"member": "C on a site of Al, at a charge of +1", "r2SCAN": 0.272, "HSE06": 0.275, "PBEsol": 0.274}, {"member": "Mg on a site of Al, at a charge of −1", "r2SCAN": 0.086, "HSE06": 0.082, "PBEsol": 0.083}, {"member": "Si on a site of Al, at a charge of +1", "r2SCAN": 0.219, "HSE06": 0.22, "PBEsol": 0.22}, {"member": "Ca on a site of Al, at a charge of −1", "r2SCAN": 0.209, "HSE06": 0.197, "PBEsol": 0.2}, {"member": "Sc on a site of Al, neutral", "r2SCAN": 0.115, "HSE06": 0.108, "PBEsol": 0.104}, {"member": "Ti on a site of Al, at a charge of +1", "r2SCAN": 0.286, "HSE06": 0.278, "PBEsol": 0.277}, {"member": "Mn on a site of Al, at a charge of −1", "r2SCAN": -0.046, "HSE06": -0.024, "PBEsol": -0.076}, {"member": "Fe on a site of Al, neutral", "r2SCAN": -0.06, "HSE06": -0.046, "PBEsol": -0.081}, {"member": "Zn on a site of Al, at a charge of −1", "r2SCAN": -0.025, "HSE06": -0.018, "PBEsol": -0.025}, {"member": "Ga on a site of Al, neutral", "r2SCAN": -0.057, "HSE06": -0.055, "PBEsol": -0.055, "r2SCAN in VASP": -0.057}, {"member": "Ge on a site of Al, at a charge of +1", "r2SCAN": 0.181, "HSE06": 0.184, "PBEsol": 0.184}, {"member": "As on a site of Al, neutral", "note": "The lowest form found isn't the same at every site, so a lower one may have been missed at some. The guest or a neighbour lies off its site at the reference, and some sites have another form or direction, which feels its images differently. In five such cases, our DFT code's r²SCAN energies in a cell with twice the sites differed by 0.01 to 0.04 eV (2 to 28%) at the main site, and by up to 0.09 eV at others.", "r2SCAN": -0.182, "HSE06": -0.187, "PBEsol": -0.152}, {"member": "Y on a site of Al, neutral", "r2SCAN": 0.155, "HSE06": 0.149, "PBEsol": 0.143}, {"member": "Zr on a site of Al, at a charge of +1", "r2SCAN": 0.367, "HSE06": 0.364, "PBEsol": 0.353}, {"member": "Cd on a site of Al, at a charge of −1", "r2SCAN": -0.063, "HSE06": -0.062, "PBEsol": -0.068, "r2SCAN in VASP": -0.062}, {"member": "In on a site of Al, neutral", "r2SCAN": -0.101, "HSE06": -0.103, "PBEsol": -0.106}, {"member": "Sn on a site of Al, at a charge of +1", "r2SCAN": 0.143, "HSE06": 0.143, "PBEsol": 0.14}, {"member": "Sb on a site of Al, neutral", "note": "The lowest form found isn't the same at every site, so a lower one may have been missed at some. The guest or a neighbour lies off its site at the reference, and some sites have another form or direction, which feels its images differently. In five such cases, our DFT code's r²SCAN energies in a cell with twice the sites differed by 0.01 to 0.04 eV (2 to 28%) at the main site, and by up to 0.09 eV at others.", "r2SCAN": -0.163, "HSE06": -0.177, "PBEsol": -0.138}, {"member": "Tl on a site of Al, neutral", "r2SCAN": -0.202, "HSE06": -0.197, "PBEsol": -0.195}], "agreement": {"margin": 0.01, "all methods": {"on_each_member's_sign": {"agree": 21, "disagree": 0}, "on_each_pair's_order": {"agree": 198, "disagree": 2, "too_close_to_tell": 10}}, "HSE06 against r2SCAN": {"on_each_member's_sign": {"agree": 21, "disagree": 0}, "on_each_pair's_order": {"agree": 201, "disagree": 0, "too_close_to_tell": 9}, "mean_difference": 4.76e-05, "mean_absolute_difference_as_percent_of_the_mean_size": 4.1, "mean_absolute_difference_in_changes_between_members_as_percent_of_their_mean_size": 4.7}, "PBEsol against r2SCAN": {"on_each_member's_sign": {"agree": 21, "disagree": 0}, "on_each_pair's_order": {"agree": 201, "disagree": 1, "too_close_to_tell": 8}, "mean_difference": -0.002, "mean_absolute_difference_as_percent_of_the_mean_size": 6.7, "mean_absolute_difference_in_changes_between_members_as_percent_of_their_mean_size": 7.6}, "r2SCAN in VASP against r2SCAN": {"on_each_member's_sign": {"agree": 2, "disagree": 0}, "on_each_pair's_order": {"agree": 0, "disagree": 0, "too_close_to_tell": 1}, "mean_difference": 0.0005, "mean_absolute_difference_as_percent_of_the_mean_size": 0.8, "mean_absolute_difference_in_changes_between_members_as_percent_of_their_mean_size": null}}}]}